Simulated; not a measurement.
{"property": "how strain changes a point defect's energies", "host": "wurtzite GaN", "formula": "GaN", "defect": "Si on a site of Ga paired with an interstitial N", "symbol": "Si_Ga–N_i", "method": "Plane-wave PAW DFT, in a supercell of 300 sites with one k-point at Γ, Gaussian smearing of 0.01 eV and no symmetry, at 0 K and without vibrations, dispersion or spin–orbit coupling. Each charge starts from its own lowest site, structure and spin, which a search of many sites, rebonded shapes and random moves had found in r²SCAN and HSE06, without strain and with an older build. HSE06 relaxed the atoms to 0.005 eV/Å without strain, and to 0.01 at each strain of the series. DD-r²SCAN and r²SCAN each moved the atoms again, without strain. Each method has its own lattice and elastic constants, and its cutoff's middle is 510 eV in HSE06, 570 eV in DD-r²SCAN and 570 eV in r²SCAN. DD-r²SCAN is a dielectric-dependent global hybrid on r²SCAN, whose 18.4% of exact exchange is the inverse of r²SCAN's optical permittivity. G₀W₀ gives only the slope of the host's gap, on r²SCAN's orbitals and lattice and among 6×6×2 k-points, and warned that its gap or screening isn't converged. Each relaxed cell was searched for lower electronic states, with an open shell's net spin held. A strained one starts from the unstrained structure and magnetic order, so another form may come lower under strain. Dipoles come from the stress less the perfect supercell's, averaged over the defect's own symmetry. Charged formation energies have Kumagai and Oba's correction, with r²SCAN's static permittivity and its slope in the strain. Their dipoles take the band edge's own slope, in place of the program's estimated offset.", "known_error": "Against measurements, and as a share of their mean size, HSE06 missed the volumes of 12 dopants in Si, Ge, GaAs and diamond by 20% on average, the pressure shifts of 16 levels in Si, Ge, GaAs and InP by 19%, and the traceless dipoles of 6 defects in Si and diamond by 26%, with every clear sign right. Most of those levels' shifts are largely the band's own. No other host was checked, and so no oxide or nitride.", "definitions": "Strain and stress are positive in tension. The conventional cell's a lies along x and its b in the plane of x and y, and tensors are listed as xx, yy, zz, yz, xz and xy. The elastic dipole is minus the formation energy's slope in the strain, with the atoms' chemical potentials fixed. The relaxation volume is that energy's slope in the pressure, where 1 Å³ is 6.24 meV/GPa. It's the crystal's change of volume at a fixed number of sites. An atom's listed neighbours are only its nearest, and may leave out bonds that are over about a tenth longer. A charged defect's values depend on where its electrons go, and have the Fermi level tied to the valence band's top unless they name the conduction band. Where a strain splits either edge, dipoles and slopes take its mean, while the series takes the highest valence state and the lowest conduction one. Under biaxial strain the crystal is a film on the named plane with a free face, and under uniaxial stress a bar along the named direction with free sides, both by linear elasticity. Slopes are for the printed orientation under each equivalent plane or direction. The series takes at each sign the one that lowers the energy most, as if the defect could turn. Each charge is oriented and turned by itself, so the difference of two charges' printed slopes needn't be a level's. The values hold only for the printed form and its copies under the host's symmetry. Any form on an unlike site or along an unlike bond (basal instead of along c, or the reverse) wasn't strained, though it can lie close in energy and have slopes of the other sign.", "notes": ["At the charge +2: In the search this pair lay above its separated parts at every Fermi level, so it isn't bound, and would last only while they can't move."], "host_crystal": {"space_group": "P6_3mc", "a_b_c_Å": {"HSE06": [3.185, 3.185, 5.178], "DD-r²SCAN": [3.171, 3.171, 5.157], "r²SCAN": [3.184, 3.184, 5.184]}, "volume_per_atom_Å3": {"HSE06": 11.37, "DD-r²SCAN": 11.23, "r²SCAN": 11.38}, "bulk_modulus_GPa": {"HSE06": 199, "DD-r²SCAN": 209, "r²SCAN": 196}, "elastic_constants_in_HSE06_GPa": {"C11": 368, "C12": 134, "C13": 96, "C33": 402, "C44": 101, "C66": 117}, "band_gap_eV": {"HSE06": 3.22, "DD-r²SCAN": 3.81, "r²SCAN": 2.37}, "gap_under_pressure_meV_per_GPa": {"HSE06": 38.6, "DD-r²SCAN": 37.6, "r²SCAN": 35.7, "G₀W₀": 46.2}, "dipole_to_add_per_unit_charge_for_the_conduction_band_in_HSE06_eV": [5.9, 5.9, 11.2, 0.0, 0.0, 0.0]}, "states": [{"charge": 2, "net_spin_μB": 2, "structure_in_HSE06": {"point_group_within_0.04_Å": "m", "in_words": "One Si has 4 N at 1.74 to 1.79 Å, and lies 0.32 Å from a site of Ga, which in the perfect crystal has 4 neighbours at a mean 1.95 Å. One N has 1 N at 1.26 Å, 1 Si at 1.79 Å and 1 Ga at 2.05 Å, and lies 0.66 Å from a site of N, which in the perfect crystal has 4 neighbours at a mean 1.95 Å. One N has 1 N at 1.26 Å and 2 Ga at 1.99 Å, and lies 0.61 Å from a site of N, which in the perfect crystal has 4 neighbours at a mean 1.95 Å. The host's other largest moves are Ga by 0.35 Å and Ga by 0.35 Å. The largest moments, in μB, are 0.78 on N and 0.66 on N.", "nearest_atoms_Å": ["Si -0.08 0.04 -1.45", "N -0.37 0.21 0.31", "N 0.45 -0.26 1.14", "N -1.54 0.89 -1.87", "N 1.44 0.85 -1.77", "N -0.01 -1.67 -1.77", "Ga 1.89 1.03 1.61", "Ga 0.05 -2.15 1.61", "Ga -1.83 1.06 1.48"]}, "Bader_charges_and_volumes_in_HSE06": "Si +3.13 e and 3.4 Å³; N -0.90 e and 10.9 Å³; N -0.63 e and 10.5 Å³; the perfect host's Ga +1.69 e and 9.1 Å³; the perfect host's N -1.69 e and 13.7 Å³", "elastic_dipole_eV": {"HSE06": [12.6, 10.3, 10.4, -2.2, 3.8, -2.0], "DD-r²SCAN": [13.2, 10.8, 10.7, -2.3, 3.9, -2.1], "r²SCAN": [13.2, 10.9, 10.4, -2.2, 3.8, -2.0]}, "relaxation_volume_Å3": {"HSE06": 8.9, "DD-r²SCAN": 8.9, "r²SCAN": 9.4}, "relaxation_volume_with_the_Fermi_level_at_the_conduction_band_Å3": {"HSE06": 21.3, "DD-r²SCAN": 20.9, "r²SCAN": 20.8}, "slopes_of_the_formation_energy": {"meV_per_%_of_biaxial_strain": {"(0 0 1)": {"HSE06": -179, "DD-r²SCAN": -187, "r²SCAN": -193}}, "meV_per_%_of_strain_under_uniaxial_stress": {"[1 0 0], [0 1 0]": {"HSE06": -76, "DD-r²SCAN": -79, "r²SCAN": -80}, "[1 1 0]": {"HSE06": -30, "DD-r²SCAN": -31, "r²SCAN": -34}}}}, {"charge": 1, "net_spin_μB": 1, "structure_in_HSE06": {"point_group_within_0.04_Å": "m", "in_words": "One Si has 4 N at 1.69 to 1.78 Å, and lies 0.26 Å from a site of Ga, which in the perfect crystal has 4 neighbours at a mean 1.95 Å. One N has 1 N at 1.34 Å and 2 Ga at 1.90 Å, and lies 0.63 Å from a site of N, which in the perfect crystal has 4 neighbours at a mean 1.95 Å. One N has 1 N at 1.34 Å, 1 Si at 1.69 Å and 1 Ga at 1.94 Å, and lies 0.72 Å from a site of N, which in the perfect crystal has 4 neighbours at a mean 1.95 Å. The largest moments, in μB, are 0.58 on N and 0.17 on N.", "nearest_atoms_Å": ["Si 0.08 -0.05 -1.39", "N -0.48 0.28 1.14", "N 0.40 -0.23 0.26", "N 1.53 -0.89 -1.92", "N -0.02 1.68 -1.80", "N -1.47 -0.83 -1.80", "Ga -0.08 2.08 1.57", "Ga -1.85 -0.97 1.56", "Ga 1.76 -1.01 1.39"]}, "Bader_charges_and_volumes_in_HSE06": "Si +3.13 e and 3.4 Å³; N -0.78 e and 10.5 Å³; N -1.30 e and 11.6 Å³", "elastic_dipole_eV": {"HSE06": [10.0, 6.2, 10.3, 2.3, -4.0, -3.3], "DD-r²SCAN": [10.6, 6.7, 10.7, 2.4, -4.1, -3.4], "r²SCAN": [10.6, 6.7, 10.4, 2.3, -4.0, -3.3]}, "relaxation_volume_Å3": {"HSE06": 7.1, "DD-r²SCAN": 7.2, "r²SCAN": 7.5}, "relaxation_volume_with_the_Fermi_level_at_the_conduction_band_Å3": {"HSE06": 13.3, "DD-r²SCAN": 13.2, "r²SCAN": 13.2}, "slopes_of_the_formation_energy": {"meV_per_%_of_biaxial_strain": {"(0 0 1)": {"HSE06": -113, "DD-r²SCAN": -122, "r²SCAN": -124}}, "meV_per_%_of_strain_under_uniaxial_stress": {"[1 0 0], [0 1 0]": {"HSE06": -64, "DD-r²SCAN": -67, "r²SCAN": -67}, "[1 1 0]": {"HSE06": 12, "DD-r²SCAN": 12, "r²SCAN": 9}}}}, {"charge": 0, "net_spin_μB": 0, "structure_in_HSE06": {"point_group_within_0.1_Å": "m", "in_words": "One Si has 4 N at 1.66 to 1.79 Å, and lies 0.22 Å from a site of Ga, which in the perfect crystal has 4 neighbours at a mean 1.95 Å. One N has 1 N at 1.43 Å and 2 Ga at 1.84 Å, and lies 0.66 Å from a site of N, which in the perfect crystal has 4 neighbours at a mean 1.95 Å. One N has 1 N at 1.43 Å, 1 Si at 1.66 Å and 1 Ga at 1.86 Å, and lies 0.77 Å from a site of N, which in the perfect crystal has 4 neighbours at a mean 1.95 Å.", "nearest_atoms_Å": ["Si 0.03 -0.02 -1.42", "N -0.43 0.25 1.24", "N 0.40 -0.23 0.18", "N 1.48 -0.86 -2.00", "N -0.07 1.72 -1.87", "N -1.52 -0.79 -1.87", "Ga -0.15 2.05 1.48", "Ga -1.85 -0.90 1.48", "Ga 1.69 -0.97 1.30"]}, "Bader_charges_and_volumes_in_HSE06": "Si +3.13 e and 3.4 Å³; N -1.17 e and 11.2 Å³; N -1.46 e and 11.8 Å³", "elastic_dipole_eV": {"HSE06": [9.9, 5.2, 9.5, 2.1, -3.6, -4.1], "DD-r²SCAN": [10.3, 5.4, 10.1, 2.0, -3.5, -4.2], "r²SCAN": [10.2, 5.4, 9.7, 2.0, -3.4, -4.1]}, "relaxation_volume_Å3": {"HSE06": 6.6, "DD-r²SCAN": 6.6, "r²SCAN": 6.9}, "slopes_of_the_formation_energy": {"meV_per_%_of_biaxial_strain": {"(0 0 1)": {"HSE06": -105, "DD-r²SCAN": -108, "r²SCAN": -110}}, "meV_per_%_of_strain_under_uniaxial_stress": {"[1 0 0], [0 1 0]": {"HSE06": -67, "DD-r²SCAN": -69, "r²SCAN": -69}, "[1 1 0]": {"HSE06": 27, "DD-r²SCAN": 28, "r²SCAN": 26}}}}], "levels": [{"transition": "(+2/+1)", "above_the_valence_band_eV": {"HSE06": 1.02, "DD-r²SCAN": 1.25, "r²SCAN": 0.53}, "growth_of_its_distance_from_the_valence_band_meV_per_GPa": {"HSE06": -11, "DD-r²SCAN": -11, "r²SCAN": -12}, "growth_of_its_distance_from_the_conduction_band_meV_per_GPa": {"HSE06": 50, "DD-r²SCAN": 48, "r²SCAN": 47}}, {"transition": "(+1/0)", "above_the_valence_band_eV": {"HSE06": 1.79, "DD-r²SCAN": 2.07, "r²SCAN": 1.27}, "growth_of_its_distance_from_the_valence_band_meV_per_GPa": {"HSE06": -3, "DD-r²SCAN": -3, "r²SCAN": -4}, "growth_of_its_distance_from_the_conduction_band_meV_per_GPa": {"HSE06": 42, "DD-r²SCAN": 41, "r²SCAN": 40}}], "agreement_of_the_methods": "Each of the defect's volumes and slopes has 3 methods. Of the 18 that aren't close to zero, they agree on every sign, and their range is a median 5% of the largest size. They agree on the order of the charges' volumes.", "series_in_HSE06": {"hydrostatic_pressure": {"volume_change_%": [-1.5, 0.0, 1.5], "pressure_GPa": [3.09, 0.0, -2.88], "band_gap_eV": [3.341, 3.225, 3.11], "charge_+2": {"change_in_formation_energy_meV": [167, 0, -161], "the_same_at_the_conduction_band_meV": [399, 0, -391], "mean_distance_from_Si_to_its_4_nearest_N_Å": [1.75, 1.756, 1.763], "mean_distance_from_N_to_its_1_nearest_N_Å": [1.256, 1.257, 1.258]}, "charge_+1": {"change_in_formation_energy_meV": [135, 0, -130], "the_same_at_the_conduction_band_meV": [251, 0, -244], "mean_distance_from_Si_to_its_4_nearest_N_Å": [1.745, 1.751, 1.758], "mean_distance_from_N_to_its_1_nearest_N_Å": [1.338, 1.34, 1.342]}, "charge_0": {"change_in_formation_energy_meV": [125, 0, -121], "mean_distance_from_Si_to_its_4_nearest_N_Å": [1.749, 1.756, 1.763], "mean_distance_from_N_to_its_1_nearest_N_Å": [1.425, 1.427, 1.429]}, "(+2/+1)_above_the_valence_band_eV": [0.992, 1.024, 1.056], "(+1/0)_above_the_valence_band_eV": [1.778, 1.787, 1.796]}, "biaxial_strain_on_(0 0 1)": {"strain_%": [-2.0, -1.0, 0.0, 1.0, 2.0], "stress_GPa": [-9.77, -4.71, 0.0, 4.37, 8.4], "volume_change_per_unit_strain": 1.52, "band_gap_eV": [3.321, 3.282, 3.225, 3.094, 2.944], "rise_of_the_valence_top_beyond_its_mean_slope_meV": [15, 4, 0, 62, 137], "charge_+2": {"change_in_formation_energy_meV": [361, 180, 0, -58, -97], "the_same_at_the_conduction_band_meV": [553, 294, 0, -320, -659], "mean_distance_from_Si_to_its_4_nearest_N_Å": [1.737, 1.747, 1.756, 1.765, 1.774], "mean_distance_from_N_to_its_1_nearest_N_Å": [1.253, 1.255, 1.257, 1.258, 1.259]}, "charge_+1": {"change_in_formation_energy_meV": [218, 112, 0, -55, -102], "the_same_at_the_conduction_band_meV": [314, 169, 0, -186, -383], "mean_distance_from_Si_to_its_4_nearest_N_Å": [1.732, 1.742, 1.751, 1.761, 1.77], "mean_distance_from_N_to_its_1_nearest_N_Å": [1.333, 1.337, 1.34, 1.343, 1.346]}, "charge_0": {"change_in_formation_energy_meV": [54, 79, 0, -116, -246], "mean_distance_from_Si_to_its_4_nearest_N_Å": [1.73, 1.742, 1.756, 1.766, 1.776], "mean_distance_from_N_to_its_1_nearest_N_Å": [1.431, 1.432, 1.427, 1.427, 1.428]}, "(+2/+1)_above_the_valence_band_eV": [0.88, 0.956, 1.024, 1.027, 1.019], "(+1/0)_above_the_valence_band_eV": [1.624, 1.754, 1.787, 1.726, 1.643]}, "uniaxial_stress_along_[1 0 0]_unless_another_is_named": {"strain_%": [-1.0, 0.0, 1.0], "stress_GPa": [-3.15, 0.0, 3.02], "volume_change_per_unit_strain": 0.52, "band_gap_eV": [3.206, 3.225, 3.166], "rise_of_the_valence_top_beyond_its_mean_slope_meV": [39, 0, 36], "charge_+2": {"direction": ["[1 1 0]", null, "[1 0 0]"], "change_in_formation_energy_meV": [106, 0, -6], "the_same_at_the_conduction_band_meV": [68, 0, -124], "mean_distance_from_Si_to_its_4_nearest_N_Å": [1.754, 1.756, 1.76], "mean_distance_from_N_to_its_1_nearest_N_Å": [1.255, 1.257, 1.257]}, "charge_+1": {"direction": ["[1 1 0]", null, "[1 0 0]"], "change_in_formation_energy_meV": [26, 0, -42], "the_same_at_the_conduction_band_meV": [7, 0, -101], "mean_distance_from_Si_to_its_4_nearest_N_Å": [1.749, 1.751, 1.756], "mean_distance_from_N_to_its_1_nearest_N_Å": [1.339, 1.34, 1.338]}, "charge_0": {"direction": ["[1 1 0]", null, "[1 0 0]"], "change_in_formation_energy_meV": [-29, 0, -70], "mean_distance_from_Si_to_its_4_nearest_N_Å": [1.753, 1.756, 1.76], "mean_distance_from_N_to_its_1_nearest_N_Å": [1.426, 1.427, 1.426]}, "(+2/+1)_above_the_valence_band_eV": [0.944, 1.024, 0.988], "(+1/0)_above_the_valence_band_eV": [1.733, 1.787, 1.759]}}, "run_times": ["HSE06 relaxation and search for lower states of the perfect supercell, in the DFT code (300 atoms): 44 s on one H100.", "HSE06 relaxation and search for lower states, in the DFT code, 3 runs (301 atoms): 49 to 62 s each on one H100.", "HSE06 relaxations and searches for lower states under strain of the perfect supercell, in the DFT code, 4 runs (300 atoms): 83 to 145 s each on one H200.", "HSE06 relaxations and searches for lower states under strain, in the DFT code, 3 runs (301 atoms): 286 to 426 s each on one H100.", "DD-r²SCAN relaxation and search for lower states of the perfect supercell, in the DFT code (300 atoms): 58 s on one H200.", "DD-r²SCAN relaxation and search for lower states, in the DFT code, 3 runs (301 atoms): 65 to 87 s each on one H100.", "r²SCAN relaxation and search for lower states of the perfect supercell, in the DFT code (300 atoms): 103 s on 32 vCPUs (AMD EPYC).", "r²SCAN relaxation and search for lower states, in the DFT code, 3 runs (301 atoms): 151 to 299 s each on 32 vCPUs (AMD EPYC, AMD EPYC 9755)."]}